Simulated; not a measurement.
{"film": "amorphous InGaZnO₄", "defect": "one H in an oxygen vacancy", "series": "Single H atoms in oxygen vacancies in amorphous InGaZnO₄, from site to site", "method": "Plane-wave PAW DFT in our DFT code, at the one k-point (¼, ¼, ¼) and at the film's own fixed lattice. r²SCAN found the structures, with the middle of a smooth cutoff at 330 eV in the searches and then at 540 eV. HSE06, DD-PBE0 and HISS are single points at those structures, at 510 eV. DD-PBE0 has 1/ε∞ = 0.276 of exact exchange, by the film's calculated ε∞, and HISS is a double range-separated hybrid. An even number of electrons was relaxed without spin, and then tested for a lower magnetic state in r²SCAN, but in the hybrids only at saddles with a narrow gap. \"HSE06, relaxed\" is no single point, but has each structure converged again in HSE06. At each charge DFT relaxed starting structures about the site, and for a full shell that stayed there a learned potential proposed more. The lowest form at the site was taken, which needn't be the lowest in the cell. Where hops were searched, it then settled, step by step, into any lower minimum that it reaches with its electrons kept, either over less than 0.2 eV or, if that minimum is no hop away, by a way no higher than its lowest hop. Values are for the settled form unless they say otherwise. Only forms with the H on metal were searched, and a hydroxyl beside trapped electrons may lie lower. Further electrons count as the defect's if a metal within 4.2 Å of the H has a good share of them, so their trap may be a new bond beside it. Some starts at −1 moved metals or an O by 1 to 3 Å to make room for one, and how fast such a form arises is unknown. The learned potential followed up only the first round of those starts, and only where that gave a new or lower form. A hop moves an O or H by over 1.5 Å to another site, or changes what an H is bonded to. It keeps any trapped electrons at every minimum and saddle on its way, and in r²SCAN has a barrier back of at least 0.15 eV. Its barrier is r²SCAN's highest saddle over the start, with no zero-point energy or correction for images. Where it has several, those within 0.1 eV of that one were tested too, and some lower ones, as where its prefactor is large. Its rate adds the waiting time over any of them that lengthens the wait by a quarter or more in some method. An untested one may still be the slowest. A rate is along that one way, and counts no time in any minimum but the start. A hop's end may fall further. A single hop may be undone, so these aren't the activation energies of diffusion. Climbing-image nudged elastic bands (NEBs) ran towards the likeliest neighbouring minima. A saddle was sought at each hump, and any that converged was relaxed down both sides, until saddles, or NEBs with no hump, joined the two ends, or a few rounds had run. The lowest hops found are given, with each sort of end in turn. Rates are from harmonic transition-state theory with quantum modes and no thermal expansion, times Skodje and Truhlar's tunnelling factor for a parabolic barrier. A prefactor is one saddle's rate divided by exp(−barrier/kT), so it includes the zero-point energy, which the barrier leaves out. Every method's rate has r²SCAN's prefactor, in which any other mode within 15 cm⁻¹ of zero counts as 15. The modes are the whole cell's, at the lower cutoff. Structures and charges are r²SCAN's. In, Ga and Zn count as bonded to O within 2.65, 2.35 and 2.5 Å, and to H within 2.45, 2.2 and 2.25. A bond to O is broken or made if it passes that by 0.15 Å on both sides. Coordinates are in Å from the O, the vacant site, the H or the middle of two H.", "film's_making": "The film is modelled by 8 cubic, periodic and stoichiometric cells of 168 atoms, with no surface and no hydrogen of their own. A learned potential cooled each from a melt, at 10 K/ps from 1,900 to 700 K, at no pressure. r²SCAN relaxed the cells to zero pressure, though a cube keeps a shear stress of about 1 GPa, and aged them: it put a vacancy (neutral, and +2) or a proton at each O, or a hydride beside each metal atom, relaxed, undid that and relaxed again, and kept any form that was over 0.04 eV lower with no O–O or metal–metal bond. A wider search can still find lower ones. A sputtered or ALD film isn't made so, and its structure may differ.", "known_errors": "At 34 sites r²SCAN's search was repeated with twice the effort and another seed. Of their 50 lowest barriers, 37 stayed within 0.05 eV. The rest moved by a median of 24%, and three several-fold, mostly as the defect began in another form. At the full cutoff and with opposite finite differences, 12 hops' r²SCAN prefactors moved by 0.08 of a decade (root mean square; 20%), but the harmonic approximation itself wasn't tested. Converged again in cells eight times as large, in r²SCAN at the lower cutoff, 61 barriers moved by 0.10 eV (root mean square; 12% of their mean), and most where the defect rearranges the film widely. Nine more had saddles whose filled level lay over r²SCAN's conduction edge or within 0.3 eV of it, and at least four of those ionised. Even with their electrons kept at the defect, the nine fell by 25% on average (17% in HSE06 at those structures), and two by over 75%. At the same structures, 31 r²SCAN barriers differed in VASP by 0.05 eV (root mean square; 6%). Against the RPA at the same structures, 36 barriers of defects with H were on average 12% lower in r²SCAN, and 7 to 8% in HSE06 and DD-PBE0, while HISS's scattered by 12%. For 24 of bare vacancies, the root mean square difference was 5% in HSE06 and DD-PBE0, 10% in r²SCAN and 14% in HISS.", "lab_check": "We found no measured barrier or rate that is known to be this defect's, so these values are unchecked. Models of films' anneals and transistors' drift that were built on like calculations have missed their tests against measurements.", "cell": {"atoms": "In24 Ga24 Zn24 O96", "side_Å": 12.93, "film's_density_g/cm³": 5.84}, "site": "cell 1, site 94 (In3), an O that was chosen at random, apart from its cell's others", "charges": [{"charge": "+1", "start": {"vacant_O_site_in_the_perfect_film": {"its_metals_(and_how_many_O_each_has)": "In at 2.05 Å (5 O), In at 2.06 Å (5 O), In at 2.12 Å (5 O)", "Bader_charge_e": -1.28, "electron's_potential_energy_over_the_mean_at_O_eV": 0.17}, "hydrogen_is": "H on metal", "hydrogen": [{"nearest_O_Å": 2.474, "its_metals": "In at 1.78 Å (4 O), In at 2.03 Å (5 O)", "Bader_charge_e": -0.45}]}, "search": "36 relaxations at neighbouring places, 26 NEBs and 33 saddles", "ionising": "It can give electrons to the conduction band, as it becomes a hydroxyl. In r²SCAN the lowest such way found has its top 1.15 eV over the start. That is only an upper bound, and has no rate, since the band lies well over its true edge at this k-point. That way is lower than any hop that was found at this charge, so in r²SCAN it would probably ionise first.", "hops": [{"hop": "from H on metal to a hydroxyl", "saddles_on_the_way": 1, "H_moves_Å": [2.74], "film's_change": {"furthest_move": "Zn by 0.85 Å", "move_over_0.5_Å": "1 Zn", "bonds_broken": "2 Zn–O", "bonds_made": "1 Zn–O"}, "saddle": {"its_unstable_mode_moves_most": "H", "hydrogen": [{"nearest_O_Å": 1.368, "next_O_Å": 2.75, "between_those_O_Å": 2.7, "nearest_O's_metals": "Ga at 1.94 Å (4 O), In at 2.28 Å (5 O), In at 2.31 Å (5 O)", "its_metals": "In at 2.07 Å (4 O), In at 2.15 Å (5 O)", "Bader_charge_e": 0.01}], "atoms_within_3.5_Å_of_the_moving_H_xyz": "H 0.00 0.00 0.00; O -1.31 -0.40 -0.01; In 1.41 1.52 -0.04; In -0.24 -0.61 -2.04; Ga -1.65 1.40 0.61; O -1.22 1.31 -2.09; O -0.52 2.80 0.10; O 2.07 0.61 1.88; O 1.29 -2.00 -1.73; In 1.41 -1.33 2.22; O -1.07 1.38 2.38; O 0.13 -2.65 1.33; Zn 0.73 1.43 3.10", "imaginary_wavenumber_cm⁻¹": 1345}, "end": {"hydrogen_is": "a hydroxyl", "hydrogen": [{"nearest_O_Å": 1.019, "next_O_Å": 1.52, "between_those_O_Å": 2.53, "nearest_O's_metals": "Ga at 2.01 Å (5 O), In at 2.22 Å (5 O), In at 2.30 Å (5 O)", "Bader_charge_e": 0.63}], "trapped_electrons": {"of_the_highest_filled_level": "In with 4 O has 22% (and gains 0.72 e), In with 5 O has 10% (and gains 0.27 e)", "closest_of_those_metals": "In–In at 3.12 Å, against 3.56 in the perfect film"}}, "end_over_the_start_eV": {"r²SCAN": -0.63, "HSE06": -0.71, "DD-PBE0": -0.68, "HISS": -0.54, "HSE06, relaxed": -0.72}, "barrier_eV": {"r²SCAN": 1.19, "HSE06": 1.22, "DD-PBE0": 1.27, "HISS": 1.45, "HSE06, relaxed": 1.22}, "barrier's_range_across_methods": {"eV": 0.25, "percent_of_their_mean": 20}, "zero-point_change_eV": -0.07, "rates": {"100 °C": {"prefactor_THz": 740.0, "log10_of_the_rate_per_second": {"r²SCAN": -1.3, "HSE06": -1.7, "DD-PBE0": -2.3, "HISS": -4.7, "HSE06, relaxed": -1.6}, "range_in_decades": 3.4, "H's_rate_over_D's": 4.7}, "250 °C": {"prefactor_THz": 200.0, "log10_of_the_rate_per_second": {"r²SCAN": 2.8, "HSE06": 2.5, "DD-PBE0": 2.1, "HISS": 0.4, "HSE06, relaxed": 2.6}, "range_in_decades": 2.4, "H's_rate_over_D's": 2.3}, "400 °C": {"prefactor_THz": 130.0, "log10_of_the_rate_per_second": {"r²SCAN": 5.2, "HSE06": 4.9, "DD-PBE0": 4.6, "HISS": 3.3, "HSE06, relaxed": 5.0}, "range_in_decades": 1.9, "H's_rate_over_D's": 1.9}}}, {"hop": "from H on metal to a hydroxyl", "saddles_on_the_way": 2, "H_moves_Å": [2.41], "film's_change": {"furthest_move": "O by 0.96 Å", "move_over_0.5_Å": "2 O and 1 In", "bonds_broken": "1 In–O and 1 Zn–O", "bonds_made": "4 In–O"}, "saddle": {"its_unstable_mode_moves_most": "H", "hydrogen": [{"nearest_O_Å": 1.4, "next_O_Å": 2.87, "between_those_O_Å": 3.07, "nearest_O's_metals": "In at 2.12 Å (5 O), In at 2.14 Å (5 O)", "its_metals": "In at 2.05 Å (4 O), In at 2.13 Å (5 O), In at 2.13 Å (5 O)", "Bader_charge_e": -0.06}], "atoms_within_3.5_Å_of_the_moving_H_xyz": "H 0.00 0.00 0.00; O 0.06 -1.21 -0.69; In 0.10 1.89 0.77; In -1.77 -0.26 -1.16; In 1.99 -0.75 0.11; O 2.39 0.64 -1.44; O 0.58 0.95 2.72; O -2.86 -0.15 0.70; O 1.35 -1.91 1.82; O -0.60 0.56 -2.93; Zn 0.86 1.70 -2.37; O 0.19 2.96 -1.13; In -0.05 -0.98 3.12; O -2.61 1.72 -1.26; O -1.28 -2.29 2.15", "imaginary_wavenumber_cm⁻¹": 1249}, "end": {"hydrogen_is": "a hydroxyl", "hydrogen": [{"nearest_O_Å": 0.984, "next_O_Å": 1.97, "between_those_O_Å": 2.95, "nearest_O's_metals": "In at 2.20 Å (5 O), In at 2.31 Å (5 O), In at 2.42 Å (5 O)", "Bader_charge_e": 0.59}], "trapped_electrons": {"of_the_highest_filled_level": "In with 4 O has 21% (and gains 0.72 e), In with 5 O has 8% (and gains 0.24 e)", "closest_of_those_metals": "In–In at 3.06 Å, against 3.58 in the perfect film"}}, "end_over_the_start_eV": {"r²SCAN": -0.31, "HSE06": -0.23, "DD-PBE0": -0.17, "HISS": 0.13, "HSE06, relaxed": -0.22}, "barrier_eV": {"r²SCAN": 1.34, "HSE06": 1.49, "DD-PBE0": 1.55, "HISS": 1.86, "HSE06, relaxed": 1.5}, "barrier's_range_across_methods": {"eV": 0.51, "percent_of_their_mean": 33}, "zero-point_change_eV": -0.11, "rates": {"100 °C": {"prefactor_THz": 450.0, "log10_of_the_rate_per_second": {"r²SCAN": -3.5, "HSE06": -5.4, "DD-PBE0": -6.3, "HISS": -10.4, "HSE06, relaxed": -5.6}, "range_in_decades": 6.9, "H's_rate_over_D's": 3.8}, "250 °C": {"prefactor_THz": 120.0, "log10_of_the_rate_per_second": {"r²SCAN": 1.1, "HSE06": -0.2, "DD-PBE0": -0.9, "HISS": -3.8, "HSE06, relaxed": -0.3}, "range_in_decades": 4.9, "H's_rate_over_D's": 2.2}, "400 °C": {"prefactor_THz": 75.0, "log10_of_the_rate_per_second": {"r²SCAN": 3.8, "HSE06": 2.7, "DD-PBE0": 2.3, "HISS": 0.0, "HSE06, relaxed": 2.7}, "range_in_decades": 3.8, "H's_rate_over_D's": 1.8}}}, {"hop": "H moves among the metals", "saddles_on_the_way": 4, "H_moves_Å": [4.02], "film's_change": {"furthest_move": "O by 1.03 Å", "move_over_0.5_Å": "4 O, 1 In and 2 Zn", "bonds_broken": "2 In–O, 1 Ga–O and 1 Zn–O", "bonds_made": "2 In–O, 1 Ga–O and 2 Zn–O"}, "saddle": {"its_unstable_mode_moves_most": "H", "hydrogen": [{"nearest_O_Å": 2.288, "its_metals": "In at 1.74 Å (4 O), Ga at 2.09 Å (4 O)", "Bader_charge_e": -0.34}], "atoms_within_3.5_Å_of_the_moving_H_xyz": "H 0.00 0.00 0.00; In 0.36 -1.34 1.06; Ga -1.75 1.04 -0.47; O -0.85 1.98 0.76; O 1.80 0.40 -1.57; O -1.14 0.71 -2.20; O -0.09 -2.70 -0.58; O -0.64 -0.29 2.68; O -2.98 -0.05 0.34; Ga 0.63 0.90 -2.91; Ga -0.83 1.61 2.65; O 2.22 -2.23 0.79; Ga -0.23 -2.35 -2.37; Zn 0.49 3.31 0.61; Zn 3.06 1.51 -0.78", "imaginary_wavenumber_cm⁻¹": 163}, "end": {"hydrogen_is": "H on metal", "hydrogen": [{"nearest_O_Å": 2.412, "its_metals": "Ga at 1.82 Å (4 O), In at 1.83 Å (5 O)", "Bader_charge_e": -0.43}]}, "end_over_the_start_eV": {"r²SCAN": 1.5, "HSE06": 1.62, "DD-PBE0": 1.66, "HISS": 1.84, "HSE06, relaxed": 1.62}, "barrier_eV": {"r²SCAN": 1.86, "HSE06": 1.98, "DD-PBE0": 2.03, "HISS": 2.25, "HSE06, relaxed": 1.92}, "barrier's_range_across_methods": {"eV": 0.4, "percent_of_their_mean": 20}, "zero-point_change_eV": -0.1, "rates": {"100 °C": {"prefactor_THz": 4000.0, "log10_of_the_rate_per_second": {"r²SCAN": -9.5, "HSE06": -11.1, "DD-PBE0": -11.8, "HISS": -14.8, "HSE06, relaxed": -10.4}, "range_in_decades": 5.4, "H's_rate_over_D's": 1.2}, "250 °C": {"prefactor_THz": 2900.0, "log10_of_the_rate_per_second": {"r²SCAN": -2.4, "HSE06": -3.6, "DD-PBE0": -4.1, "HISS": -6.3, "HSE06, relaxed": -3.1}, "range_in_decades": 3.8, "H's_rate_over_D's": 1.2}, "400 °C": {"prefactor_THz": 2500.0, "log10_of_the_rate_per_second": {"r²SCAN": 1.5, "HSE06": 0.6, "DD-PBE0": 0.2, "HISS": -1.5, "HSE06, relaxed": 1.0}, "range_in_decades": 3.0, "H's_rate_over_D's": 1.2}}, "notes": ["Its prefactor is unusually large, as the modes are much softer at the saddle. The harmonic rate may be too high, or another of its saddles may limit it."]}]}], "note_on_the_runs": "A run of rough relaxations has up to four, with the time of all and the steps of the longest.", "run_times": ["rough r²SCAN relaxations of a search, in our DFT code, 9 runs (168 atoms): 206 to 407 s each on 8 vCPUs (AMD EPYC, Intel Xeon).", "rough r²SCAN bands, with their saddles and descents, in our DFT code, 26 runs (168 atoms): 100 to 1,266 s each on 8 vCPUs (AMD EPYC, Intel Xeon).", "r²SCAN saddle search and single point, in our DFT code, 4 runs (168 atoms): 189 to 206 s each on 8 vCPUs (AMD EPYC).", "single points in HSE06, DD-PBE0, HISS, with the search for lower states, in our DFT code, 6 runs (168 atoms): 36 to 99 s each on one H200.", "HSE06 saddle search and single point, in our DFT code, 3 runs (168 atoms): 29 to 48 s each on one H200.", "r²SCAN relaxation and single point, in our DFT code, 3 runs (168 atoms): 139 to 203 s each on 8 vCPUs (AMD EPYC).", "HSE06 relaxation and single point, in our DFT code, 3 runs (168 atoms): 21 to 26 s each on one H200.", "the whole cell's rough r²SCAN force constants, by finite differences, in our DFT code, 4 runs (168 atoms): 165 to 187 s each on one H200."]}